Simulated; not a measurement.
{"reaction": "MoO2I2 + (CH3)2NNH2 → MoO2(CH3N(CH3)NH)I + HI", "what": "Protolysis in the gas: the CH3N(CH3)NH of (CH3)2NNH2 takes the place of I on Mo, and that leaves with its H.", "about": "One reaction of two uncharged molecules in the gas. The first is a precursor for atomic layer or chemical vapour deposition, a fragment of one or the product of its earlier exchanges, and the other a co-reactant, etchant, by-product or radical that it may meet. Such reactions run where doses overlap, and are only analogues of those on a surface. The reaction was listed by rule, so the same pair may react faster in another way, and its molecules may never have been made. Each is taken as a monomer, though some, such as BH3 and many of Al's, dimerise. Formulas show which atoms are joined, and no multiple bonds.", "method": {"program": "PySCF 2.15.1, in Gaussian basis sets with density fitting. Elements beyond Kr have scalar-relativistic core potentials, and lighter ones no relativity.", "search": "The learned potential OrbMol-v2 searched each molecule's shapes, conformers and spins. It sought the path from random guesses with the bonds half made, and by drawing the free molecules together, and followed each saddle down on both sides. Isomers of one complex are taken to interconvert freely.", "structures": "The lowest few forms of each molecule and the lowest path's saddles were relaxed in ωB97X-D3(BJ), in def2-TZVP with def2-SVP on C and H. So were that path's intermediates, and the reactants' complex and the deepest one where the potential binds them by over 34 kJ/mol, in one whole spin. That functional also gave the harmonic vibrations (by finite differences), the dipoles, the Mayer bond orders and the Hirshfeld charges, whose free atoms are spherical, spin-restricted Hartree–Fock ones.", "energies": "Single points on those structures in def2-TZVPD, with no counterpoise correction. ωB97M-V is the main method, and each molecule has the spin that is lowest in it. Open shells are unrestricted, and so is a singlet saddle, pair's complex or molecule with a partly filled d shell, where ωB97X-D3(BJ) finds that lower. Those states were tested for stability only in that functional, from which the others start. The d⁰ molecules of Cr, Ru and Os were tested too, unless a doubt says otherwise, but are taken as open shells only where all four functionals prefer that by 8 kJ/mol or more, since exact exchange favours it. Other singlet molecules are restricted and untested. r²SCAN has no exact exchange, and usually puts barriers too low. Spin–orbit coupling is left out, but for the levels of free O, OH and halogen atoms, which are from separate first-order PBE0 runs in our DFT code.", "CCSD(T)": "On restricted Hartree–Fock orbitals with a frozen core, in def2-TZVPP, plus MP2's change on going to def2-QZVPP. It isn't extrapolated to a complete basis. Transition metals' outer s and p shells, and the d shells of Ga to Br and In to I, are correlated in these valence bases with no counterpoise correction, which overbinds their saddles and complexes (by up to 26 kJ/mol, or 39%, in a few tests in MP2).", "thermal_terms": "Ideal gases at 1 bar, of rigid rotors with unscaled harmonic vibrations, each in one conformer. The entropy of modes under about 100 cm⁻¹ is damped by Grimme's formula. All the methods share these terms.", "rates": "Transition-state theory from the free reactants over each saddle, with Eckart's tunnelling. That is in series with their meeting, as hard spheres 5 Å across, and with the products' parting, by detailed balance with such a meeting (or for a single product, with its falling apart at kT/h). They're forward rates, in the limit of high pressure, with any complex in a steady state. An error of 10 kJ/mol changes one eightfold at 300 °C. The shared entropies' error can be tenfold too, and isn't in the spread."}, "known_errors": ["Against measurements on small molecules, ωB97M-V missed three of our five marks. Its reaction enthalpies are off by 7 kJ/mol on average (8%) in 27 cases with no transition metal, which passed, and by 20 (24%) in 14 with one, which missed. Its 16 rates of abstraction are off threefold on average, which passed. Its 12 other rates are off twentyfold, and their changes between like cases by 106%, which missed. The worst are its only two of transition metals: Ti(NMe2)4 with NH3 is ten million times too slow, for no known reason, and Fe(CO)4 with H2, which changes spin, 20,000 times too fast. Its 20 activation energies are off by 7 kJ/mol (42%), which missed. In that order CCSD(T), which lacks that Ti case, is off by 6%, 16%, elevenfold, eightfold and 21%. Four more cases have no calculated rate. Nearly all the rates are of silanes and germanes, and none is of Mo, W, Ru, Rh or Ir, nor of an exchange between centres, a silylation, an addition to an oxo or a transfer of O.", "In 47 random cases with a rate, most of them small, a separate search from other random starts gave one over ten times higher in 1 (2%), by 300,000 times, and over ten times lower in 2.", "DFT refines only the potential's lowest saddle for a stage, unless that fails. "], "molecules": {"MoO2I2": {"spin": "singlet", "reacting_bonds": ["Mo–I 2.57 Å, order 1.12"], "charges_e": ["Mo +0.75"], "dipole_D": 1.74, "symmetry_number": 2}, "(CH3)2NNH2": {"spin": "singlet", "reacting_bonds": ["H–N 1.01 Å, order 0.99"], "dipole_D": 1.7, "symmetry_number": 1}, "MoO2(CH3N(CH3)NH)I": {"spin": "singlet", "reacting_bonds": ["Mo–N 2.01 Å, order 0.87; summed over that group's 2 donor atoms, 1.36"], "charges_e": ["Mo +0.78"], "dipole_D": 7.03, "symmetry_number": 1}, "HI": {"spin": "singlet", "reacting_bonds": ["H–I 1.61 Å, order 0.99"], "dipole_D": 0.51, "symmetry_number": 1}}, "reaction_enthalpy_at_298_K_kJ_mol": {"ωB97M-V": -14.0, "PW6B95-D3(BJ)": -1.4, "PBE0-D3(BJ)": -3.0, "r²SCAN-D4": -1.5, "CCSD(T)": -8.8, "range": "12.6 kJ/mol, of values near zero", "signs": "too near zero to tell"}, "of_which_zero_point_kJ_mol": -12.5, "reaction_entropy_at_298_K_J_mol_K": -32.4, "ωB97M-V_reaction_free_energy_at_1_bar_kJ_mol": {"100 °C": -1.8, "200 °C": 1.4, "300 °C": 4.3, "400 °C": 7.2}, "paths": [{"whole_spin": "singlet", "tries": 128, "path": "The lowest found. A lower one may exist.", "stages": [{"saddle_between": "the reactants' complex and the products' complex, by descents in DFT", "imaginary_mode_cm-1": "35i", "enthalpy_over_the_free_reactants_at_298_K_kJ_mol": {"ωB97M-V": 1.0, "PW6B95-D3(BJ)": 8.6, "PBE0-D3(BJ)": -4.2, "r²SCAN-D4": -2.1, "range": "12.8 kJ/mol, of values near zero", "signs": "differ"}, "of_which_zero_point_kJ_mol": 1.1, "entropy_at_298_K_J_mol_K": -198.0, "parting": ["Mo–I 4.05 Å, order 0.08", "H–N 1.11 Å, order 0.66"], "forming": ["Mo–N 2.12 Å, order 0.56; summed over that group's 2 donor atoms, 0.99", "H–I 2.11 Å, order 0.49"], "charge_on_the_first_reactants_atoms_e": -0.46, "structure_Å": "Mo 0.00 0.00 0.00; I -1.39 2.74 -2.65; I -1.48 -1.46 -1.55; O 0.94 -1.06 0.88; O -0.97 0.91 1.01; C 1.33 2.85 -0.17; H 0.28 3.10 -0.39; H 1.99 3.44 -0.82; H 1.55 3.04 0.89; N 1.55 1.41 -0.41; C 2.94 0.99 -0.17; H 3.19 1.20 0.87; H 3.03 -0.10 -0.34; H 3.62 1.54 -0.84; N 1.01 0.91 -1.63; H 1.70 0.48 -2.24; H 0.33 1.62 -2.14"}], "lowest_complexes_found": [{"what": "the reactants' complex", "enthalpy_over_the_free_reactants_at_298_K_kJ_mol": {"ωB97M-V": -76.7, "PW6B95-D3(BJ)": -72.0, "PBE0-D3(BJ)": -73.5, "r²SCAN-D4": -71.7, "range": "5.0 kJ/mol, 7% of their mean size", "signs": "agree"}, "entropy_at_298_K_J_mol_K": -189.8, "parting": ["Mo–I 2.68 Å, order 0.98", "H–N 1.02 Å, order 0.97"], "forming": ["Mo–N 2.34 Å, order 0.44; summed over that group's 2 donor atoms, 0.47", "H–I 2.72 Å, order 0.06"], "charge_on_the_first_reactants_atoms_e": -0.23}]}], "rates": {"°C": [100, 200, 300, 400], "log10_rate_constant_cm3_per_molecule_and_s": {"ωB97M-V": [-17.0, -16.8, -16.6, -16.5], "PW6B95-D3(BJ)": [-18.0, -17.6, -17.3, -17.1], "PBE0-D3(BJ)": [-16.2, -16.2, -16.2, -16.1], "r²SCAN-D4": [-16.5, -16.4, -16.4, -16.3], "range": [1.8, 1.4, 1.1, 1.0]}, "ωB97M-V_log10_chance_per_collision": [-7.4, -7.3, -7.2, -7.1], "ωB97M-V_limited_at_300_°C_by": "a saddle", "ωB97M-V_tunnelling_factor_at_the_highest_saddle": [1.0, 1.0, 1.0, 1.0]}, "run_times": ["search over shapes, conformers and spins, with the learned potential OrbMol-v2, 4 runs (2 to 15 atoms): 7 to 67 s each on 4 vCPUs (AMD EPYC, Intel Xeon).", "ωB97X-D3(BJ) relaxations and vibrations, and single points in four functionals, in PySCF, 2 runs (5 to 15 atoms): 438 to 1,086 s each on 8 vCPUs (AMD EPYC).", "ωB97X-D3(BJ) relaxations and vibrations, and single points in four functionals, in PySCF, 2 runs (2 to 12 atoms): 11 to 291 s each on 4 vCPUs (AMD EPYC).", "search for a reaction's path, with the learned potential OrbMol-v2, 2 runs (17 atoms): 477 to 544 s each on 16 vCPUs (AMD EPYC).", "ωB97X-D3(BJ) saddle search and vibrations, and single points in four functionals, in PySCF (17 atoms): 3,332 s on 16 vCPUs (AMD EPYC).", "ωB97X-D3(BJ) relaxation of a complex, its vibrations, and single points in four functionals, in PySCF (17 atoms): 1,618 s on 16 vCPUs (AMD EPYC).", "CCSD(T) in a triple-zeta basis, and MP2 in that and a quadruple-zeta one, in PySCF, 2 runs (5 to 12 atoms): 357 to 1,362 s each on 8 vCPUs (AMD EPYC).", "CCSD(T) in a triple-zeta basis, and MP2 in that and a quadruple-zeta one, in PySCF (15 atoms): 3,698 s on 32 vCPUs (AMD EPYC).", "CCSD(T) in a triple-zeta basis, and MP2 in that and a quadruple-zeta one, in PySCF (2 atoms): 5 s on 4 vCPUs (AMD EPYC)."]}